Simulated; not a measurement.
{"series": "Adsorption of HF on NHx-ended nitrides, beyond DFT", "what_changes": "the nitride", "about": "These values are gathered from the members' own records, and the series may have further members that aren't given here. A pair of members is compared in the methods that have both. The methods disagree on it if two put it in opposite orders, each by more than any stated margin, and it's otherwise too close to tell if one is within that margin. Signs are counted likewise. A percentage is null where the mean size is within the margin. Agreement between methods doesn't show that they're right.", "quantities": [{"quantity": "adsorption energy, in eV", "methods_and_checks": ["Plane-wave PAW DFT, with one adsorbate in a periodic slab's cell. A learned potential proposed the poses, r²SCAN+rVV10 relaxed the best, and the other functionals took its lowest structure, which they relaxed again on metals and left as it was elsewhere, so another form may be lower in them. Each value is for the lowest structure found in which the adsorbate stays whole, counted from the clean slab and the free adsorbate, and is negative for binding. A member that reacted in every start, or in effect in its lowest structure, is missing. Reactions weren't searched for and no barrier was calculated, so a member with no remark on a lower product may be only metastable too. Members can also differ in their cell, as each one's coverage shows, and unlike surfaces in their slab's thickness and in how fully they're ended. The methods beyond DFT are single points on r²SCAN+rVV10's structures. The RPA takes the whole slab and PBEsol's orbitals, and rSE adds renormalised single excitations. A CCSD(T)-corrected value is RPA+rSE's on the slab, or failing that r²SCAN+rVV10's, plus CCSD(T)'s difference from it on a capped cluster."], "members": [{"member": "AlN(0001), with NH₂ on three in four of the top Al atoms and NH₃ on the rest", "note": "1.0 per nm²; hydrogen-bonded; the search also met a lower product of a reaction, at -1.66 eV in r²SCAN+rVV10; in r²SCAN+rVV10 its class is unchecked against measurements; in RPA+rSE its class is unchecked against measurements", "RPA+rSE": -0.38, "RPA": -0.25, "r²SCAN+rVV10": -0.48, "rev-vdW-DF2": -0.4, "RPBE-D3": -0.4, "HSE06-D3": -0.41, "ωB97M-V": -0.34}, {"member": "β-Si₃N₄(0001) with 6.0 NH₂ and 6.0 NH per nm²", "note": "0.7 per nm²; hydrogen-bonded; in r²SCAN+rVV10 its class is unchecked against measurements; in CCSD(T) its class is unchecked against measurements", "CCSD(T)-corrected": -0.63, "RPA+rSE": -0.7, "RPA": -0.56, "r²SCAN+rVV10": -0.8, "rev-vdW-DF2": -0.73, "RPBE-D3": -0.76, "HSE06-D3": -0.72, "ωB97M-V": -0.67}, {"member": "TiN(111), with a full layer of NH in the places of the next N", "note": "1.1 per nm²; hydrogen-bonded; in r²SCAN+rVV10 its class is unchecked against measurements; in RPA its class is unchecked against measurements", "RPA": -0.33, "r²SCAN+rVV10": -0.5, "rev-vdW-DF2": -0.42, "vdW-DF2": -0.33}, {"member": "GaN(0001), with NH₂ on three in four of the top Ga atoms and NH₃ on the rest", "note": "1.0 per nm²; hydrogen-bonded; the search also met a lower product of a reaction, at -1.44 eV in r²SCAN+rVV10; in r²SCAN+rVV10 its class is unchecked against measurements; in RPA+rSE its class is unchecked against measurements", "RPA+rSE": -0.42, "RPA": -0.26, "r²SCAN+rVV10": -0.53, "rev-vdW-DF2": -0.45, "RPBE-D3": -0.42, "HSE06-D3": -0.46, "ωB97M-V": -0.36}, {"member": "θ-TaN(0001), with a full layer of NH in the places of the next N", "note": "1.1 per nm²; H partly bonded to the surface's Ta at 2.68 Å, hydrogen-bonded; in r²SCAN+rVV10 its class is unchecked against measurements; in RPA its class is unchecked against measurements", "RPA": -0.33, "r²SCAN+rVV10": -0.48, "rev-vdW-DF2": -0.39, "vdW-DF2": -0.32}], "agreement": {"margin": 0.05, "all methods": {"on_each_member's_sign": {"agree": 5, "disagree": 0}, "on_each_pair's_order": {"agree": 4, "disagree": 1, "too_close_to_tell": 5}}, "r²SCAN+rVV10 against RPA": {"on_each_member's_sign": {"agree": 5, "disagree": 0}, "on_each_pair's_order": {"agree": 4, "disagree": 0, "too_close_to_tell": 6}, "mean_difference": -0.212, "mean_absolute_difference_as_percent_of_the_mean_size": 61.3, "mean_absolute_difference_in_changes_between_members_as_percent_of_their_mean_size": 44.9}, "rev-vdW-DF2 against RPA": {"on_each_member's_sign": {"agree": 5, "disagree": 0}, "on_each_pair's_order": {"agree": 4, "disagree": 1, "too_close_to_tell": 5}, "mean_difference": -0.132, "mean_absolute_difference_as_percent_of_the_mean_size": 38.2, "mean_absolute_difference_in_changes_between_members_as_percent_of_their_mean_size": 49.3}, "RPA+rSE against RPA": {"on_each_member's_sign": {"agree": 3, "disagree": 0}, "on_each_pair's_order": {"agree": 2, "disagree": 0, "too_close_to_tell": 1}, "mean_difference": -0.143, "mean_absolute_difference_as_percent_of_the_mean_size": 40.2, "mean_absolute_difference_in_changes_between_members_as_percent_of_their_mean_size": 9.7}, "RPBE-D3 against RPA": {"on_each_member's_sign": {"agree": 3, "disagree": 0}, "on_each_pair's_order": {"agree": 2, "disagree": 0, "too_close_to_tell": 1}, "mean_difference": -0.17, "mean_absolute_difference_as_percent_of_the_mean_size": 47.7, "mean_absolute_difference_in_changes_between_members_as_percent_of_their_mean_size": 16.1}, "HSE06-D3 against RPA": {"on_each_member's_sign": {"agree": 3, "disagree": 0}, "on_each_pair's_order": {"agree": 2, "disagree": 0, "too_close_to_tell": 1}, "mean_difference": -0.173, "mean_absolute_difference_as_percent_of_the_mean_size": 48.6, "mean_absolute_difference_in_changes_between_members_as_percent_of_their_mean_size": 12.9}, "ωB97M-V against RPA": {"on_each_member's_sign": {"agree": 3, "disagree": 0}, "on_each_pair's_order": {"agree": 2, "disagree": 0, "too_close_to_tell": 1}, "mean_difference": -0.1, "mean_absolute_difference_as_percent_of_the_mean_size": 28.0, "mean_absolute_difference_in_changes_between_members_as_percent_of_their_mean_size": 6.5}, "vdW-DF2 against RPA": {"on_each_member's_sign": {"agree": 2, "disagree": 0}, "on_each_pair's_order": {"agree": 0, "disagree": 0, "too_close_to_tell": 1}, "mean_difference": 0.005, "mean_absolute_difference_as_percent_of_the_mean_size": 1.5, "mean_absolute_difference_in_changes_between_members_as_percent_of_their_mean_size": null}}}]}